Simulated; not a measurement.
{"property": "local vibrational modes of a defect", "host": "4H-SiC", "formula": "SiC", "defect": "Mg on a site of Si paired with an interstitial F", "symbol": "Mg_Si–F_i", "charge": "-1", "space_group_of_the_host": "P6_3mc", "series": ["Local modes of an interstitial F paired with another defect, in 4H-SiC", "Local modes of Mg_Si–F_i in 4H-SiC, by charge", "Local modes of Mg_Si–F_i(-1) across hosts"], "method": "Every value is calculated by DFT, and not measured, in the plane-wave PAW program VASP 6.6.1, and is in the meta-GGA r²SCAN unless it's under another method's name. The cell has 96 sites, on the lattice of r²SCAN in our DFT code, with one mean-value k-point, a cutoff of 500 eV and the PAW files C_GW_new, F_GW_new, Mg and Si. Its charge has a uniform background, and its forces no correction for that. Each run began with a rough one in PBEsol, from neutral atoms, whose mismatch in charge can set off a BRMIX warning there. The form and spin that it starts from were the lowest at this charge in HSE06, in a search of many sites, shapes and spins in our DFT code, on an earlier build, in which this charge is stable for some Fermi levels. That leaves out states whose carrier spreads into the host's bands. Such a search misses a lower form in about 4% of cases. r²SCAN relaxed that start, and moved each light atom (F#2 and Mg#1) by ±0.02 Å along three axes. The other force constants began as the perfect supercell's in r²SCAN, with guessed springs for new bonds. Those that a local mode needs were then calculated, by further moves along it, until at least 95% of it lay along calculated moves. That analysis is by our own code. To compare methods, the screened hybrid HSE06 and the GGAs PBEsol and RPBE were each set to relax the defect in that cell, and to move it there along the highest of those modes, up to three (only the highest of a degenerate set), allowing for a small change in their shape. All keep that one lattice. Each method's own would change its values. There is no dispersion term, spin–orbit coupling, temperature or zero-point expansion of the lattice.", "lab_check": "For modes of heavier atoms, r²SCAN passed a check against 45 measured lines in semiconductors, with none in an oxide. It found no mode for one. Its harmonic values of the rest were 2.0% off on average and 9% at worst, and its changes between defects in one host were 8% off, with the right sign in 269 of the 270 that were over 3%. HSE06 was about 2% off, and PBEsol and RPBE 3 to 4% too low. Over both H and heavier atoms, 45 isotope shifts were 4.6% off. Most of the measured lines were read in abstracts, reviews and tables, and no mode in a gap of the host's bands was among them.", "known_error": "In 95 defects in oxides, nitrides and other crystals with wide gaps, a cell of about twice this size changed local modes by 0.5% on average and 2.6% at most, but for one that relaxed otherwise. A 2×2×2 k-mesh changed those of about 120 defects by 0.2% on average and 3% at most. Harder PAW files at 950 eV changed 115 defects' modes by 0.5% on average and 7% at most. Moving every atom changed three defects' by at most 0.2%. A mode near a band's edge can count as local in one cell and not in another, and one can be missed if it's weakly localised, above all in a gap, or if it lies mostly on a displaced neighbour. Under 1,000 cm⁻¹ HSE06's values, which come from its forces, are now and then rough. ", "definitions": "A local mode here lies outside the perfect crystal's phonon bands (over 1% above their top, or in a gap and 2.5% clear of them), and has at least 30% of its kinetic energy on the light atoms and their neighbours. The defect's other atoms may have modes of their own, which are given apart, and only where they were calculated and lie over 2% above the bands. The point group is that of the atoms within about 3 Å of the defect, to 0.05 Å. Modes that it makes degenerate are given as one, at their mean, since the cell's shape and its k-points can split them, and can lower the point group too. Wavenumbers are harmonic unless they're called anharmonic, and are for each element's commonest isotope. Whether a mode shows in infrared absorption or Raman scattering isn't calculated. A light atom's force constants and own wavenumbers are with every other atom held, along its three principal axes, and aren't lines of a spectrum. Its quartiles are those of the wavenumbers among which its kinetic energy along that axis is shared once all atoms move. Inside the host's bands these are rough, since they rest mostly on the perfect crystal's force constants, and are no sharp lines. A small v is a vacancy.", "notes": ["As r²SCAN relaxed it, a distance about the light atoms changed by 0.27 Å, so this may not be the searched form.", "It may have further local modes, whose calculation didn't settle."], "structure_in_r²SCAN": {"shape": "One Mg lies 0.80 Å from a 4-fold site of Si, with 1 F at 1.77 Å, 4 C at 2.03 to 2.32 Å and 3 Si at 2.57 to 2.59 Å. One F lies between the sites, with 1 C at 1.43 Å and 1 Mg at 1.77 Å. Those two atoms are 1.77 Å apart.", "point_group": "C1, but within 0.15 Å of Cs", "atoms_Å": {"Mg#1": "0.000 0.000 0.000", "F#2": "-0.039 -0.383 1.730", "C#3": "-0.003 -0.006 3.109", "C#4": "1.754 1.020 0.061", "C#5": "-1.759 1.020 0.059", "C#6": "-0.002 -2.077 -0.006", "C#7": "-0.002 0.000 -2.315", "Si#8": "1.625 0.939 -1.750", "Si#9": "-1.631 0.938 -1.750", "Si#10": "-0.003 -1.885 -1.782"}, "largest_force_left_eV/Å": 0.008}, "electrons_in_r²SCAN": {"net_spin_μB": 0, "least_gap_within_one_spin_at_the_k_point_eV": 2.42, "energies_of_other_net_spins_above_it_unrelaxed_eV": {"2 μB": 2.52}}, "top_of_the_host's_phonon_bands_in_r²SCAN": "956 cm⁻¹, from the force constants of a perfect cell of 160 sites. Those lack the long-range field of the longest longitudinal optical waves, which may lie higher, or in a gap. Without that field a gap among the optical bands can also close, and a mode in it then isn't listed.", "local_modes": [{"r²SCAN_wavenumber_cm⁻¹": 1033, "degeneracy": 1, "lies": "8% above the host's phonon bands", "motion": "It mainly stretches C#3–F#2.", "shares_of_its_kinetic_energy": {"F#2": 0.5, "C#3": 0.41, "Mg#1": 0.02}, "moves_for_a_longest_of_1": {"Mg#1": "-0.01 -0.05 0.16", "F#2": "-0.01 -0.08 -0.87", "C#3": "0.04 0.39 0.92", "C#4": "-0.02 -0.04 0.05", "C#5": "0.03 -0.05 0.06", "C#6": "0.00 0.07 0.18", "Si#10": "0.00 -0.01 -0.05"}, "changes_of_bonds_with_those_moves": {"F#2–C#3": 1.85, "Mg#1–F#2": -1.0, "Mg#1–C#6": -0.13, "Mg#1–C#7": 0.12, "Mg#1–Si#8": 0.16, "Mg#1–Si#9": 0.15, "Mg#1–Si#10": 0.11}, "direction_of_F#2's_move": "5° from the c axis", "isotopes_in_r²SCAN": [{"change": "²⁶Mg in place of ²⁴Mg at Mg#1", "wavenumber_cm⁻¹": 1032, "shift_cm⁻¹": -0.9}, {"change": "¹³C in place of ¹²C at C#3", "wavenumber_cm⁻¹": 1017, "shift_cm⁻¹": -15.8}], "by_method_cm⁻¹": {"r²SCAN": 1033, "HSE06": 1092, "PBEsol": 996, "RPBE": 987}, "methods'_range_as_%_of_their_mean": 10.2}, {"r²SCAN_wavenumber_cm⁻¹": 995, "degeneracy": 1, "lies": "4% above the host's phonon bands, but so near them that the longest longitudinal optical waves, which the cell lacks, may reach it", "motion": "It's mostly a motion of other atoms, with under a tenth of its kinetic energy on F#2 and Mg#1.", "shares_of_its_kinetic_energy": {"C#6": 0.61, "Si#10": 0.07, "C#4": 0.04, "C#5": 0.04}, "moves_for_a_longest_of_1": {"F#2": "0.00 -0.02 0.05", "C#3": "0.00 -0.09 -0.07", "C#4": "0.13 0.06 0.23", "C#5": "-0.12 0.07 0.23", "C#6": "0.03 -0.38 0.92", "C#7": "0.00 0.02 -0.11", "Si#8": "-0.03 -0.02 -0.04", "Si#10": "0.00 0.04 -0.22"}, "changes_of_bonds_with_those_moves": {"F#2–C#3": -0.13, "Mg#1–C#4": 0.14, "Mg#1–C#5": 0.13, "Mg#1–C#6": 0.41, "Mg#1–Si#10": 0.12}, "isotopes_in_r²SCAN": [{"change": "¹³C in place of ¹²C at C#6", "wavenumber_cm⁻¹": 976, "shift_cm⁻¹": -18.8}], "by_method_cm⁻¹": {"r²SCAN": 995, "HSE06": 1000, "PBEsol": 976, "RPBE": 980}, "methods'_range_as_%_of_their_mean": 2.4}, {"r²SCAN_wavenumber_cm⁻¹": 979, "degeneracy": 1, "lies": "2% above the host's phonon bands, but so near them that the longest longitudinal optical waves, which the cell lacks, may reach it", "motion": "It's mostly a motion of other atoms, with under a tenth of its kinetic energy on F#2 and Mg#1.", "shares_of_its_kinetic_energy": {"C#5": 0.35, "C#4": 0.27}, "moves_for_a_longest_of_1": {"C#3": "-0.01 -0.06 0.00", "C#4": "0.46 -0.74 0.06", "C#5": "-0.54 -0.84 0.08", "C#6": "-0.05 0.05 -0.07", "C#7": "-0.01 -0.10 0.00", "Si#8": "-0.03 0.05 0.00", "Si#9": "0.04 0.06 0.00"}, "by_method_cm⁻¹": {"r²SCAN": 979, "HSE06": 985, "PBEsol": 963, "RPBE": 969}, "methods'_range_as_%_of_their_mean": 2.3}, {"r²SCAN_wavenumber_cm⁻¹": 974, "degeneracy": 1, "lies": "2% above the host's phonon bands, but so near them that the longest longitudinal optical waves, which the cell lacks, may reach it", "motion": "It's mostly a motion of other atoms, with under a tenth of its kinetic energy on F#2 and Mg#1.", "shares_of_its_kinetic_energy": {"C#6": 0.32, "C#4": 0.18, "C#5": 0.11}, "moves_for_a_longest_of_1": {"C#3": "-0.07 0.01 0.00", "C#4": "-0.28 0.69 0.09", "C#5": "-0.26 -0.53 -0.01", "C#6": "-1.00 -0.01 0.02", "C#7": "-0.10 0.01 -0.01", "Si#8": "0.02 -0.04 0.00", "Si#10": "0.07 0.00 0.00"}, "changes_of_bonds_with_those_moves": {"Mg#1–C#4": 0.1}}, {"r²SCAN_wavenumber_cm⁻¹": 704, "degeneracy": 1, "lies": "in the gap between the host's phonon bands, from 627 to 740 cm⁻¹", "motion": "It's mostly a motion of other atoms, with under a tenth of its kinetic energy on F#2 and Mg#1.", "shares_of_its_kinetic_energy": {"C#5": 0.39, "Mg#1": 0.09, "C#6": 0.09, "C#4": 0.07, "Si#9": 0.06, "C#7": 0.06}, "moves_for_a_longest_of_1": {"Mg#1": "0.29 -0.18 0.06", "F#2": "0.07 -0.04 -0.05", "C#3": "0.03 -0.01 -0.14", "C#4": "-0.30 -0.15 0.24", "C#5": "-0.73 0.40 -0.55", "C#6": "0.00 0.46 0.17", "C#7": "-0.37 0.05 0.01", "Si#8": "0.07 0.03 -0.09", "Si#9": "0.07 -0.03 0.24", "Si#10": "0.02 -0.02 -0.09"}, "changes_of_bonds_with_those_moves": {"Mg#1–F#2": -0.14, "Mg#1–C#4": -0.49, "Mg#1–C#5": 1.16, "Mg#1–C#6": -0.63}, "isotopes_in_r²SCAN": [{"change": "²⁶Mg in place of ²⁴Mg at Mg#1", "wavenumber_cm⁻¹": 701, "shift_cm⁻¹": -2.4}, {"change": "¹³C in place of ¹²C at C#5", "wavenumber_cm⁻¹": 697, "shift_cm⁻¹": -6.9}]}, {"r²SCAN_wavenumber_cm⁻¹": 651, "degeneracy": 1, "lies": "in the gap between the host's phonon bands, from 627 to 740 cm⁻¹", "shares_of_its_kinetic_energy": {"Mg#1": 0.26, "C#3": 0.22, "F#2": 0.13, "C#6": 0.07, "Si#10": 0.03}, "moves_for_a_longest_of_1": {"Mg#1": "0.01 0.14 -0.75", "F#2": "-0.02 -0.18 0.57", "C#3": "0.00 0.02 1.00", "C#4": "-0.07 -0.04 0.05", "C#5": "0.12 -0.06 0.07", "C#6": "0.00 0.53 0.18", "C#7": "-0.01 -0.10 -0.11", "Si#8": "-0.11 -0.03 0.05", "Si#9": "0.11 -0.03 0.02", "Si#10": "0.00 0.10 -0.21"}, "changes_of_bonds_with_those_moves": {"F#2–C#3": 0.46, "Mg#1–F#2": 1.36, "Mg#1–C#4": -0.14, "Mg#1–C#5": -0.17, "Mg#1–C#6": -0.39, "Mg#1–C#7": -0.64, "Mg#1–Si#8": -0.69, "Mg#1–Si#9": -0.65, "Mg#1–Si#10": -0.34}, "direction_of_Mg#1's_move": "11° from the c axis", "isotopes_in_r²SCAN": [{"change": "²⁶Mg in place of ²⁴Mg at Mg#1", "wavenumber_cm⁻¹": 645, "shift_cm⁻¹": -6.3}, {"change": "¹³C in place of ¹²C at C#3", "wavenumber_cm⁻¹": 645, "shift_cm⁻¹": -6.1}]}], "light_atoms_in_r²SCAN": [{"atom": "F#2", "neighbours_Å": {"C#3": 1.43, "Mg#1": 1.772}, "angle_between_them_°": 152, "principal_axes": [{"axis": "0.00 0.06 1.00", "force_constant_eV/Å²": 47.4, "own_wavenumber_cm⁻¹": 824, "quartiles_cm⁻¹": [490, 1000, 1030]}, {"axis": "0.07 1.00 -0.06", "force_constant_eV/Å²": 3.9, "own_wavenumber_cm⁻¹": 236, "quartiles_cm⁻¹": [140, 140, 260]}, {"axis": "1.00 -0.07 0.00", "force_constant_eV/Å²": 1.05, "own_wavenumber_cm⁻¹": 123, "quartiles_cm⁻¹": [60, 60, 60]}]}, {"atom": "Mg#1", "neighbours_Å": {"F#2": 1.772, "C#4": 2.03, "C#5": 2.034, "C#6": 2.077, "C#7": 2.315, "Si#8": 2.566, "Si#9": 2.569, "Si#10": 2.595}, "principal_axes": [{"axis": "-0.07 -0.40 0.91", "force_constant_eV/Å²": 24.1, "own_wavenumber_cm⁻¹": 523, "quartiles_cm⁻¹": [320, 490, 650]}, {"axis": "-1.00 0.01 -0.07", "force_constant_eV/Å²": 18.3, "own_wavenumber_cm⁻¹": 456, "quartiles_cm⁻¹": [260, 380, 550]}, {"axis": "-0.02 0.91 0.40", "force_constant_eV/Å²": 15.4, "own_wavenumber_cm⁻¹": 418, "quartiles_cm⁻¹": [260, 340, 520]}]}], "bonds_by_method_Å": {"F#2–C#3": {"r²SCAN": 1.43, "HSE06": 1.409, "PBEsol": 1.434, "RPBE": 1.445}, "Mg#1–F#2": {"r²SCAN": 1.772, "HSE06": 1.776, "PBEsol": 1.789, "RPBE": 1.793}}, "host_crystal": {"primitive_cell_Å": ["3.0779 0.0000 0.0000", "-1.5390 2.6655 0.0000", "0.0000 0.0000 10.0772"], "supercell_matrices": {"96 sites": [[4, 2, 0], [-2, 2, 0], [1, 2, 1]]}}, "run_times": ["r²SCAN relaxation, force constants and local modes, in VASP, in the small cell (97 atoms): 6,503 s on 16 vCPUs (Intel Xeon).", "HSE06 relaxation and displacements, in VASP, in the small cell (97 atoms): 1,459 s on 32 vCPUs (Intel Xeon).", "PBEsol relaxation and displacements, in VASP, in the small cell (97 atoms): 343 s on 16 vCPUs (AMD EPYC).", "RPBE relaxation and displacements, in VASP, in the small cell (97 atoms): 466 s on 16 vCPUs (AMD EPYC).", "r²SCAN single point at another spin, in VASP, in the small cell (97 atoms): 223 s on 16 vCPUs (AMD EPYC)."]}